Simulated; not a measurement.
{"formula": "Y6Mg23S", "space_group": "Fm-3m", "property": "plasma frequency and Fermi velocity", "method": {"name": "r²SCAN", "program": "The DFT code and BoltzTraP2 26.3.1", "known_error": "In our tests on 28 metals, its plasma frequencies missed the measured ones by 13% in the median and were mostly too high, most of all in the magnets Fe and FeSn, at 1.7 and 2.6 times the measured."}, "notes": ["BoltzTraP2 interpolated the bands from 511 irreducible k-points. The sums over the Fermi surface are at 300 K, without spin–orbit coupling. The plasma frequency is Drude's, unscreened. All electrons are taken to have one mean free path λ, which isn't calculated. Correlations that make electrons heavier are left out."], "values": {"plasma_frequency_eV": 2.33, "rms_fermi_velocity_1e5_m_per_s": 2.97, "resistivity_times_mean_free_path_1e-16_ohm_m2": 30.9}, "structure": {"cell": {"a": 14.231}, "sites": [["Y", "24e", 0.3048, 0, 0], ["Mg", "4a", 0, 0, 0], ["Mg", "24d", 0, 0.25, 0.25], ["Mg", "32f", 0.1207, 0.1207, 0.1207], ["Mg", "32f", 0.3305, 0.3305, 0.3305], ["S", "4b", 0.5, 0.5, 0.5]], "relaxed_in": "r²SCAN", "starting_structure": "a guess, made by putting other elements into another crystal's structure, and relaxing or resizing it with learned potentials"}, "ground_state": {"method": "r²SCAN", "program": "dft", "energy_above_hull_meV_per_atom": 0, "magnetic_order": "none"}, "notes_on_the_results": {"notes": ["On their own k-mesh, these sums have 0.57 states per eV and atom at the Fermi level."]}, "run_times": {"this_property": ["r²SCAN single point with band energies, 11 runs (30 atoms, 4×4×4 k-mesh): from 11 s (bands at 20 k-points) to 77 s (bands at 511 k-points) on 16 vCPUs, summing to 7.8 min.", "BoltzTraP2, band interpolation and Boltzmann transport, 6 runs (30 atoms, 12 bands): from 2 s (10 irreducible k-points) to 11 s (511 irreducible k-points) on 4 vCPUs (AMD EPYC), summing to 28 s.", "Together these used 2.1 vCPU-hours."]}}